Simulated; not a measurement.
{"film": "amorphous Ga–Zn oxide (Ga:Zn = 1:2)", "defect": "one H in an oxygen vacancy", "series": "Single H atoms in oxygen vacancies in amorphous Ga–Zn oxide (Ga:Zn = 1:2), from site to site", "method": "Plane-wave PAW DFT in our DFT code, at the one k-point (¼, ¼, ¼) and at the film's own fixed lattice. r²SCAN found the structures, with the middle of a smooth cutoff at 330 eV in the searches and then at 540 eV. HSE06, DD-PBE0 and HISS are single points at those structures, at 510 eV. DD-PBE0 has 1/ε∞ = 0.302 of exact exchange, by the film's calculated ε∞, and HISS is a double range-separated hybrid. An even number of electrons was relaxed without spin, and then tested for a lower magnetic state in r²SCAN, but in the hybrids only at saddles with a narrow gap. \"HSE06, relaxed\" is no single point, but has each structure converged again in HSE06. At each charge DFT relaxed starting structures about the site, and for a full shell that stayed there a learned potential proposed more. The lowest form at the site was taken, which needn't be the lowest in the cell. Where hops were searched, it then settled, step by step, into any lower minimum that it reaches with its electrons kept, either over less than 0.2 eV or, if that minimum is no hop away, by a way no higher than its lowest hop. Values are for the settled form unless they say otherwise. Only forms with the H on metal were searched, and a hydroxyl beside trapped electrons may lie lower. Further electrons count as the defect's if a metal within 4.2 Å of the H has a good share of them, so their trap may be a new bond beside it. Some starts at −1 moved metals or an O by 1 to 3 Å to make room for one, and how fast such a form arises is unknown. The learned potential followed up only the first round of those starts, and only where that gave a new or lower form. A hop moves an O or H by over 1.5 Å to another site, or changes what an H is bonded to. It keeps any trapped electrons at every minimum and saddle on its way, and in r²SCAN has a barrier back of at least 0.15 eV. Its barrier is r²SCAN's highest saddle over the start, with no zero-point energy or correction for images. Where it has several, those within 0.1 eV of that one were tested too, and some lower ones, as where its prefactor is large. Its rate adds the waiting time over any of them that lengthens the wait by a quarter or more in some method. An untested one may still be the slowest. A rate is along that one way, and counts no time in any minimum but the start. A hop's end may fall further. A single hop may be undone, so these aren't the activation energies of diffusion. Climbing-image nudged elastic bands (NEBs) ran towards the likeliest neighbouring minima. A saddle was sought at each hump, and any that converged was relaxed down both sides, until saddles, or NEBs with no hump, joined the two ends, or a few rounds had run. The lowest hops found are given, with each sort of end in turn. Rates are from harmonic transition-state theory with quantum modes and no thermal expansion, times Skodje and Truhlar's tunnelling factor for a parabolic barrier. A prefactor is one saddle's rate divided by exp(−barrier/kT), so it includes the zero-point energy, which the barrier leaves out. Every method's rate has r²SCAN's prefactor, in which any other mode within 15 cm⁻¹ of zero counts as 15. The modes are the whole cell's, at the lower cutoff. Structures and charges are r²SCAN's. In, Ga and Zn count as bonded to O within 2.65, 2.35 and 2.5 Å, and to H within 2.45, 2.2 and 2.25. A bond to O is broken or made if it passes that by 0.15 Å on both sides. Coordinates are in Å from the O, the vacant site, the H or the middle of two H.", "film's_making": "The film is modelled by 7 cubic, periodic and stoichiometric cells of 156 atoms, with no surface and no hydrogen of their own. A learned potential cooled each from a melt, at 30 K/ps from 1,900 to 700 K, at no pressure. Most compositions were cooled more slowly, but those like this one then tend to crystallise. 1 more of this film's cells was dropped for beginning to crystallise. r²SCAN relaxed the cells to zero pressure, though a cube keeps a shear stress of about 1 GPa, and aged them: it put a vacancy (neutral, and +2) or a proton at each O, or a hydride beside each metal atom, relaxed, undid that and relaxed again, and kept any form that was over 0.04 eV lower with no O–O or metal–metal bond. A wider search can still find lower ones. A sputtered or ALD film isn't made so, and its structure may differ.", "known_errors": "At 34 sites r²SCAN's search was repeated with twice the effort and another seed. Of their 50 lowest barriers, 37 stayed within 0.05 eV. The rest moved by a median of 24%, and three several-fold, mostly as the defect began in another form. At the full cutoff and with opposite finite differences, 12 hops' r²SCAN prefactors moved by 0.08 of a decade (root mean square; 20%), but the harmonic approximation itself wasn't tested. Converged again in cells eight times as large, in r²SCAN at the lower cutoff, 61 barriers moved by 0.10 eV (root mean square; 12% of their mean), and most where the defect rearranges the film widely. Nine more had saddles whose filled level lay over r²SCAN's conduction edge or within 0.3 eV of it, and at least four of those ionised. Even with their electrons kept at the defect, the nine fell by 25% on average (17% in HSE06 at those structures), and two by over 75%. At the same structures, 31 r²SCAN barriers differed in VASP by 0.05 eV (root mean square; 6%). Against the RPA at the same structures, 36 barriers of defects with H were on average 12% lower in r²SCAN, and 7 to 8% in HSE06 and DD-PBE0, while HISS's scattered by 12%. For 24 of bare vacancies, the root mean square difference was 5% in HSE06 and DD-PBE0, 10% in r²SCAN and 14% in HISS.", "lab_check": "We found no measured barrier or rate that is known to be this defect's, so these values are unchecked. Models of films' anneals and transistors' drift that were built on like calculations have missed their tests against measurements.", "cell": {"atoms": "Ga24 Zn48 O84", "side_Å": 12.45, "film's_density_g/cm³": 5.14}, "site": "cell 2, site 131 (Ga2Zn), an O that was chosen at random, apart from its cell's others", "charges": [{"charge": "+1", "start": {"vacant_O_site_in_the_perfect_film": {"its_metals_(and_how_many_O_each_has)": "Ga at 1.83 Å (4 O), Ga at 1.85 Å (4 O), Zn at 1.99 Å (5 O)", "Bader_charge_e": -1.33, "electron's_potential_energy_over_the_mean_at_O_eV": -0.39}, "hydrogen_is": "H on metal", "hydrogen": [{"nearest_O_Å": 2.84, "its_metals": "Ga at 1.65 Å (3 O), Zn at 1.85 Å (4 O)", "Bader_charge_e": -0.46}]}, "search": "49 relaxations at neighbouring places, 30 NEBs and 35 saddles", "hops": [{"hop": "from H on metal to a hydroxyl", "saddles_on_the_way": 3, "H_moves_Å": [1.97], "film's_change": {"furthest_move": "Ga by 1.63 Å", "move_over_0.5_Å": "2 Ga, 3 Zn and 3 O", "bonds_broken": "2 Ga–O and 2 Zn–O", "bonds_made": "1 Ga–O and 2 Zn–O"}, "saddle": {"its_unstable_mode_moves_most": "H", "hydrogen": [{"nearest_O_Å": 1.451, "its_metals": "Ga at 1.93 Å (3 O), Ga at 1.97 Å (3 O), Zn at 2.21 Å (4 O)", "Bader_charge_e": -0.08}], "atoms_within_3.5_Å_of_the_moving_H_xyz": "H 0.00 0.00 0.00; O -0.43 -1.38 -0.10; Ga 1.49 1.22 -0.02; Ga -1.22 1.47 0.44; Zn -0.59 -0.74 -1.99; O -2.45 0.18 0.96; Zn -1.59 -1.55 1.44; O 2.56 -0.01 0.72; Ga 1.01 -2.57 -0.47; O 1.39 -1.50 -1.93; O -0.64 2.36 1.95; Zn 1.94 -0.96 2.28; O -2.40 -0.14 -2.06; O 2.02 1.97 -1.69; O -2.00 2.67 -0.67; O 1.62 -2.72 1.28; O 0.55 -0.06 3.43", "imaginary_wavenumber_cm⁻¹": 1216}, "end": {"hydrogen_is": "a hydroxyl", "hydrogen": [{"nearest_O_Å": 0.975, "next_O_Å": 2.61, "between_those_O_Å": 2.59, "nearest_O's_metals": "Ga at 1.96 Å (4 O), Zn at 2.02 Å (4 O), Zn at 2.16 Å (4 O)", "Bader_charge_e": 0.54}], "trapped_electrons": {"of_the_highest_filled_level": "Ga with 3 O has 12% (and gains 0.66 e), Ga with 3 O has 9% (and gains 0.55 e)", "closest_of_those_metals": "Ga–Ga at 2.56 Å, against 3.18 in the perfect film"}}, "end_over_the_start_eV": {"r²SCAN": 0.72, "HSE06": 0.72, "DD-PBE0": 0.77, "HISS": 0.91, "HSE06, relaxed": 0.72}, "barrier_eV": {"r²SCAN": 1.69, "HSE06": 1.78, "DD-PBE0": 1.85, "HISS": 1.99, "HSE06, relaxed": 1.78}, "barrier's_range_across_methods": {"eV": 0.3, "percent_of_their_mean": 17}, "zero-point_change_eV": -0.08, "rates": {"100 °C": {"prefactor_THz": 110.0, "log10_of_the_rate_per_second": {"r²SCAN": -8.7, "HSE06": -10.1, "DD-PBE0": -11.0, "HISS": -12.8, "HSE06, relaxed": -10.1}, "range_in_decades": 4.1, "H's_rate_over_D's": 3.4}, "250 °C": {"prefactor_THz": 36.0, "log10_of_the_rate_per_second": {"r²SCAN": -2.7, "HSE06": -3.6, "DD-PBE0": -4.3, "HISS": -5.6, "HSE06, relaxed": -3.6}, "range_in_decades": 2.9, "H's_rate_over_D's": 2.1}, "400 °C": {"prefactor_THz": 24.0, "log10_of_the_rate_per_second": {"r²SCAN": 0.8, "HSE06": 0.0, "DD-PBE0": -0.5, "HISS": -1.5, "HSE06, relaxed": 0.0}, "range_in_decades": 2.3, "H's_rate_over_D's": 1.8}}}, {"hop": "from H on metal to a hydroxyl", "saddles_on_the_way": 1, "H_moves_Å": [2.53], "film's_change": {"furthest_move": "Zn by 0.85 Å", "move_over_0.5_Å": "1 Zn", "bonds_broken": "1 Zn–O"}, "saddle": {"its_unstable_mode_moves_most": "H", "hydrogen": [{"nearest_O_Å": 1.437, "next_O_Å": 2.49, "between_those_O_Å": 3.33, "nearest_O's_metals": "Ga at 1.81 Å (4 O), Zn at 1.93 Å (4 O), Zn at 2.30 Å (4 O)", "its_metals": "Zn at 1.68 Å (4 O), Ga at 1.82 Å (3 O)", "Bader_charge_e": -0.05}], "atoms_within_3.5_Å_of_the_moving_H_xyz": "H 0.00 0.00 0.00; O -1.04 -0.76 -0.63; Zn 1.12 -1.25 -0.01; Ga 0.12 0.73 1.66; O -0.81 2.14 0.99; O -1.06 -0.60 2.30; Zn 2.07 0.95 -1.46; O 1.43 -0.74 -2.21; Zn -2.43 -1.13 0.67; Ga -1.64 -0.63 -2.34; O 0.79 2.46 -1.54; O 0.66 -2.88 1.20; Zn -2.58 2.02 0.41; Zn -1.02 2.24 -2.37", "imaginary_wavenumber_cm⁻¹": 1237}, "end": {"hydrogen_is": "a hydroxyl", "hydrogen": [{"nearest_O_Å": 0.991, "next_O_Å": 1.8, "between_those_O_Å": 2.75, "nearest_O's_metals": "Ga at 1.84 Å (4 O), Zn at 2.00 Å (4 O)", "Bader_charge_e": 0.61}], "trapped_electrons": {"of_the_highest_filled_level": "Zn with 2 O has 19% (and gains 0.63 e), Ga with 3 O has 15% (and gains 0.59 e)", "closest_of_those_metals": "Zn–Ga at 2.41 Å, against 3.13 in the perfect film"}}, "end_over_the_start_eV": {"r²SCAN": 0.4, "HSE06": 0.35, "DD-PBE0": 0.4, "HISS": 0.5, "HSE06, relaxed": 0.35}, "barrier_eV": {"r²SCAN": 1.74, "HSE06": 1.8, "DD-PBE0": 1.87, "HISS": 2.02, "HSE06, relaxed": 1.8}, "barrier's_range_across_methods": {"eV": 0.28, "percent_of_their_mean": 15}, "zero-point_change_eV": -0.06, "rates": {"100 °C": {"prefactor_THz": 360.0, "log10_of_the_rate_per_second": {"r²SCAN": -8.9, "HSE06": -9.8, "DD-PBE0": -10.7, "HISS": -12.7, "HSE06, relaxed": -9.8}, "range_in_decades": 3.8, "H's_rate_over_D's": 3.2}, "250 °C": {"prefactor_THz": 150.0, "log10_of_the_rate_per_second": {"r²SCAN": -2.6, "HSE06": -3.2, "DD-PBE0": -3.9, "HISS": -5.3, "HSE06, relaxed": -3.2}, "range_in_decades": 2.7, "H's_rate_over_D's": 2.0}, "400 °C": {"prefactor_THz": 110.0, "log10_of_the_rate_per_second": {"r²SCAN": 1.0, "HSE06": 0.6, "DD-PBE0": 0.0, "HISS": -1.1, "HSE06, relaxed": 0.6}, "range_in_decades": 2.1, "H's_rate_over_D's": 1.7}}}, {"hop": "H moves among the metals", "saddles_on_the_way": 3, "H_moves_Å": [4.4], "film's_change": {"furthest_move": "Ga by 0.62 Å", "move_over_0.5_Å": "2 Ga, 1 Zn and 1 O", "bonds_broken": "1 Ga–O and 1 Zn–O", "bonds_made": "1 Ga–O"}, "saddle": {"its_unstable_mode_moves_most": "H", "hydrogen": [{"nearest_O_Å": 2.373, "its_metals": "Ga at 1.57 Å (4 O)", "Bader_charge_e": -0.38}], "atoms_within_3.5_Å_of_the_moving_H_xyz": "H 0.00 0.00 0.00; Ga 0.90 1.12 0.65; O -0.56 -1.96 -1.22; O 0.41 2.15 -1.09; O 1.29 -0.15 2.12; Zn 1.30 -1.75 -1.71; Zn -1.17 1.44 -2.29; Zn -2.56 -1.05 -1.16; Zn 2.46 -1.37 1.16; O 0.42 2.78 1.40; Ga -1.04 -3.03 0.19; O 2.15 -0.15 -2.46; Zn 0.03 -1.33 3.02; O -2.57 -2.05 0.48; Ga 1.66 1.64 -2.41; O 2.79 1.78 0.86; O 2.47 -2.38 -0.35; O -1.88 -0.29 -2.93", "imaginary_wavenumber_cm⁻¹": 152}, "end": {"hydrogen_is": "H on metal", "hydrogen": [{"nearest_O_Å": 2.334, "its_metals": "Ga at 1.70 Å (4 O), Zn at 1.83 Å (3 O)", "Bader_charge_e": -0.47}]}, "end_over_the_start_eV": {"r²SCAN": 1.79, "HSE06": 1.85, "DD-PBE0": 1.88, "HISS": 1.98, "HSE06, relaxed": 1.85}, "barrier_eV": {"r²SCAN": 2.24, "HSE06": 2.37, "DD-PBE0": 2.43, "HISS": 2.62, "HSE06, relaxed": 2.37}, "barrier's_range_across_methods": {"eV": 0.38, "percent_of_their_mean": 16}, "zero-point_change_eV": -0.06, "rates": {"100 °C": {"prefactor_THz": 66.0, "log10_of_the_rate_per_second": {"r²SCAN": -16.4, "HSE06": -18.1, "DD-PBE0": -19.0, "HISS": -21.6, "HSE06, relaxed": -18.2}, "range_in_decades": 5.2, "H's_rate_over_D's": 1.1}, "250 °C": {"prefactor_THz": 55.0, "log10_of_the_rate_per_second": {"r²SCAN": -7.8, "HSE06": -9.1, "DD-PBE0": -9.7, "HISS": -11.5, "HSE06, relaxed": -9.1}, "range_in_decades": 3.7, "H's_rate_over_D's": 1.1}, "400 °C": {"prefactor_THz": 51.0, "log10_of_the_rate_per_second": {"r²SCAN": -3.1, "HSE06": -4.0, "DD-PBE0": -4.5, "HISS": -5.9, "HSE06, relaxed": -4.0}, "range_in_decades": 2.9, "H's_rate_over_D's": 1.1}}}]}], "note_on_the_runs": "A run of rough relaxations has up to four, with the time of all and the steps of the longest.", "run_times": ["rough r²SCAN relaxations of a search, in our DFT code, 18 runs (156 atoms): 306 to 1,785 s each on 4 vCPUs (AMD EPYC, Intel Xeon).", "rough r²SCAN bands, with their saddles and descents, in our DFT code, 30 runs (156 atoms): 218 to 3,520 s each on 4 vCPUs (AMD EPYC, Intel Xeon).", "r²SCAN saddle search and single point, in our DFT code, 3 runs (156 atoms): 284 to 499 s each on 8 vCPUs (AMD EPYC, Intel Xeon).", "single points in HSE06, DD-PBE0, HISS, with the search for lower states, in our DFT code, 6 runs (156 atoms): 36 to 51 s each on one H100.", "HSE06 saddle search and single point, in our DFT code, 3 runs (156 atoms): 26 to 34 s each on one H100.", "r²SCAN relaxation and single point, in our DFT code, 3 runs (156 atoms): 175 to 758 s each on 8 vCPUs (AMD EPYC, Intel Xeon).", "HSE06 relaxation and single point, in our DFT code, 3 runs (156 atoms): 20 to 29 s each on one H100.", "the whole cell's rough r²SCAN force constants, by finite differences, in our DFT code, 4 runs (156 atoms): 155 to 179 s each on one H100."]}